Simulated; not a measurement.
{"material": "R-3m RbHoSe₂(0001) on P6₃/mmc WSe₂(0001)", "family": "junctions of semiconductors and insulators", "design": {"substrate": "WSe2", "film": "RbHoSe2", "fit": 1}, "method": "One abrupt interface between two stoichiometric slabs in vacuum, at 0 K, with the film strained to the substrate. Indices are on the axes of each space group's standard setting. Each crystal was relaxed beforehand in r²SCAN+rVV10 in VASP. The learned potential PET-MAD ranked its faces and endings, and with D3 chose the arrangement, and but for magnetic metals and some other magnets set the film's thinning and inner displacements and each slab's far face, which DFT holds as they are. r²SCAN+rVV10 in our DFT code (PAW, 480 eV, dipole correction) relaxed up to 6 Å on each side of the interface, and the same atoms of each slab alone, for up to three pairs of endings. The values are those of the pair with the highest work of separation less the cost of its two cuts, which is the potential's less what the bare slabs gain in DFT. Band edges are those of the unstrained bulk crystals in HSE06, plus any spin–orbit shift from r²SCAN in VASP, lined up by the atoms' potentials in each slab's middle, and followed to the interface along any field there.", "check_against_measurements": {"summary": "The valence offsets were compared with published measurements on 103 pairs, whatever face was measured, and the conduction offsets on 40, many of them derived from measured gaps. They were 0.91 and 0.93 eV off (root mean square). Half of the valence offsets were within 0.38 eV, but 19 missed by over 1 eV, and the worst by 3.9 eV. Sorted afterwards, those with a face that is said to be made neutral by a partly filled plane, or with a warning of a field, did no better than predicting no change, and those with a gap of over 6 eV were about 1.2 eV off. The work and the dipole are unchecked. About a fifth of the library was added after this comparison: most of its magnets, ordered alloys and semimetals, every crystal of over 24 atoms, and those with Pr, Nd or a noble gas.", "properties": {"valence offset": {"bar": "missed, with a mean error in a change of 0.92 eV, against a bar of 0.35 and 1.76 for predicting no change", "least_change_taken_as_resolved": "0.95 eV"}, "conduction offset": {"bar": "missed, with a mean error in a change of 0.70 eV, against a bar of 0.35 and 1.42 for predicting no change", "least_change_taken_as_resolved": "0.95 eV"}}}, "known_limit": "Where our DFT code holds a lanthanide's 4f shell in the core, it uses pslibrary's PAW files with an added f projector. That projector was set by agreement with VASP, so a repeat in VASP isn't wholly independent.", "warnings": ["The 4f electrons of Ho are held in the core, as for a trivalent atom, by pslibrary's PAW files with an added f projector that was set by agreement with VASP.", "Nothing tests how far the two crystals would react in time, or whether this interface could be grown. Other faces, endings or oxygen contents can give very different values."], "caution": "Some of these results are doubtful; see the notes after them.", "substrate": {"formula": "WSe2", "space_group": "P6_3/mmc", "lattice_lengths_A": [3.299, 3.299, 13.083], "face": "(0001)", "cells_in_the_ending": 1, "outer_planes_before_relaxing": "Se, W at 1.7 Å", "on_the_relaxed_bare_face": "each element's outermost atom lies at a depth of 0.0 Å for Se and 1.7 Å for W", "hse06_gap_eV": 1.42, "r2scan_rvv10_gap_without_spin_orbit_coupling_eV": 1.12, "spin_orbit_coupling_included": true, "bare_ionisation_energy_eV": 5.12, "bare_electron_affinity_eV": 3.7}, "film": {"formula": "RbHoSe2", "space_group": "R-3m", "lattice_lengths_A": [4.176, 4.176, 23.696], "face": "(0001)", "cells_in_the_ending": 2, "outer_planes_before_relaxing": "Rb, Se₂ at 2.4 Å", "on_the_relaxed_bare_face": "each element's outermost atom lies at a depth of 0.0 Å for Rb, 2.0 Å for Se and 3.5 Å for Ho", "note": "The lattice lengths are the unstrained crystal's, and the bare levels the strained film's.", "hse06_gap_eV": 2.56, "r2scan_rvv10_gap_without_spin_orbit_coupling_eV": 2.26, "spin_orbit_coupling_included": true, "bare_ionisation_energy_eV": 2.28, "bare_electron_affinity_eV": -0.28}, "fit": "4 cells of RbHoSe₂(0001) on 7 of WSe₂(0001), with [11-20] along [5-4-10], in 66.0 Å² and 132 atoms; the film is strained by +4.5% and +4.5% in the plane and −3.9% along its normal", "values": {"valence_offset_eV": 1.05, "conduction_offset_eV": 2.2, "work_of_separation_J_per_m2": 0.21, "shortest_distance_across_A": 3.46, "interface_dipole_eV": -1.78, "alignment": "staggered (type II), with the lower conduction edge in WSe₂ and the higher valence edge in RbHoSe₂"}, "standard_errors": {"valence_offset_eV": 0.2, "conduction_offset_eV": 0.2, "interface_dipole_eV": 0.2}, "definitions": {"valence_offset_eV": "The film's valence edge less the substrate's.", "conduction_offset_eV": "The film's conduction edge less the substrate's.", "work_of_separation_J_per_m2": "The energy to part the interface into two relaxed slabs, with the film still strained.", "shortest_distance_across_A": "The shortest distance between an atom of the substrate and one of the film.", "interface_dipole_eV": "How far joining raises the film's levels against the substrate's, from where a common vacuum level puts them.", "standard_errors": "Rough allowances for tied endings, a field in a slab, charge in r²SCAN's bands or a semimetal's gap on the k-mesh. They aren't statistical, and leave out the method's own error."}, "search": ["the learned potential PET-MAD, with D3's dispersion, relaxed 32 placings, and has a work of separation of 0.43 J/m² for this one", "WSe₂ ends, before relaxing and in one cell of its face, in Se, W at 1.7 Å", "RbHoSe₂(0001) is made neutral by a partly filled outer plane, and ends, before relaxing and in 2 cells of its face, in Rb, Se₂ at 2.4 Å", "the potential has no spin, and was given Y in place of Ho"], "other_endings": [], "bonding": "shortest distance across 3.46 Å (Rb–Se, the film's atom first); contacts within 1.17 times their covalent radii and 0.7 Å of both atoms' shortest: Rb–Se 9.1 per nm² at 3.46–3.82 Å", "structure": {"cell_A": [[-1.65, 8.572, 0.0], [-6.599, -5.715, 0.0], [0.0, 0.0, 61.44]], "symbols": "Se W Se Se W Se Se W Se Se W Se Se W Se Se W Se Se W Se Se W Se Se W Se Se W Se Se W Se Se W Se Se W Se Se W Se Se W Se Se W Se Se W Se Se W Se Se W Se Se W Se Se W Se Se W Se Se W Se Se W Se Se W Se Se W Se Se W Se Se W Se Rb Se Se Ho Ho Se Se Rb Rb Se Se Ho Ho Se Se Rb Rb Se Se Ho Ho Se Se Rb Rb Se Se Ho Ho Se Se Rb Rb Se Se Ho Ho Se Se Rb Rb Se Se Ho Ho Se Se Rb", "substrate_atoms": 84, "positions_from_the_learned_potential_A": [[-3.29, -1.91, 6.51], [-4.95, -0.96, 8.17], [-3.3, -1.91, 9.83], [-4.95, -0.95, 13.15], [-3.3, -1.9, 14.82], [-4.95, -0.95, 16.48], [-3.3, -1.9, 19.69], [-4.95, -0.95, 21.36], [-3.3, -1.9, 23.02], [-4.96, -0.93, 26.34], [-3.3, -1.88, 28.0], [-4.95, -0.94, 29.64], [-4.94, 0.95, 6.51], [-6.59, 1.9, 8.17], [-4.95, 0.95, 9.83], [-6.6, 1.9, 13.15], [-4.95, 0.95, 14.82], [-6.6, 1.9, 16.48], [-4.95, 0.95, 19.69], [-6.6, 1.9, 21.36], [-4.95, 0.95, 23.02], [-6.62, 1.93, 26.35], [-4.96, 0.97, 28.01], [-6.62, 1.93, 29.66], [-1.64, 0.95, 6.51], [-3.3, 1.9, 8.17], [-1.65, 0.95, 9.83], [-3.3, 1.9, 13.15], [-1.65, 0.95, 14.82], [-3.3, 1.9, 16.48], [-1.65, 0.95, 19.69], [-3.3, 1.9, 21.36], [-1.65, 0.95, 23.02], [-3.32, 1.93, 26.34], [-1.69, 0.97, 28.0], [-3.32, 1.92, 29.67], [-3.29, 3.8, 6.51], [-4.95, 4.76, 8.17], [-3.3, 3.8, 9.83], [-4.95, 4.76, 13.15], [-3.3, 3.81, 14.82], [-4.95, 4.76, 16.48], [-3.3, 3.81, 19.69], [-4.95, 4.76, 21.36], [-3.3, 3.81, 23.02], [-4.97, 4.78, 26.34], [-3.32, 3.82, 28.01], [-4.96, 4.79, 29.66], [-6.59, 3.8, 6.51], [-6.59, -3.82, 8.17], [-6.59, 3.8, 9.83], [-6.6, -3.81, 13.15], [-6.6, 3.81, 14.82], [-6.6, -3.81, 16.48], [-6.6, 3.81, 19.69], [-6.6, -3.81, 21.36], [-6.6, 3.81, 23.02], [-6.62, -3.79, 26.34], [-6.62, 3.84, 28.01], [-6.64, -3.78, 29.64], [-6.59, -1.91, 6.51], [-1.65, 4.76, 8.17], [-6.59, -1.91, 9.83], [-1.65, 4.76, 13.15], [-6.6, -1.9, 14.82], [-1.65, 4.76, 16.48], [-6.6, -1.9, 19.69], [-1.65, 4.76, 21.36], [-6.6, -1.9, 23.02], [-1.68, 4.79, 26.34], [-6.63, -1.87, 28.0], [-1.68, 4.78, 29.67], [-1.64, 6.66, 6.51], [-1.65, -0.96, 8.17], [-1.65, 6.66, 9.83], [-1.65, -0.95, 13.15], [-1.65, 6.67, 14.82], [-1.65, -0.95, 16.48], [-1.65, 6.67, 19.69], [-1.65, -0.95, 21.36], [-1.65, 6.67, 23.02], [-1.67, -0.93, 26.34], [-1.68, 6.69, 28.01], [-1.67, -0.93, 29.69], [-6.18, -0.16, 54.93], [-3.72, 0.32, 52.86], [-7.85, 1.75, 52.88], [-2.11, 5.08, 51.4], [-5.35, 2.23, 51.37], [-6.2, -0.15, 49.88], [-2.08, -1.58, 49.88], [-7.85, 1.75, 47.56], [-3.73, 0.32, 47.56], [-5.37, 2.23, 45.23], [-2.08, 5.08, 45.23], [-2.08, -1.58, 43.76], [-6.2, -0.15, 43.76], [-7.85, 1.75, 42.28], [-3.73, 0.32, 42.28], [-2.08, 5.08, 39.96], [-5.38, 2.23, 39.96], [-6.18, -0.15, 37.69], [-2.91, 2.7, 37.69], [-3.68, 0.32, 36.1], [-7.88, 1.75, 36.17], [-2.1, 5.08, 34.73], [-4.56, -2.04, 34.68], [-6.34, -0.13, 32.57], [-5.36, -4.44, 54.93], [-4.55, 4.61, 52.86], [-7.02, -2.54, 52.88], [-1.28, 0.79, 51.4], [-4.52, -2.06, 51.37], [-5.38, -4.44, 49.88], [-2.9, 2.7, 49.88], [-7.03, -2.53, 47.56], [-4.55, 4.61, 47.56], [-4.55, -2.06, 45.23], [-1.25, 0.8, 45.23], [-2.9, 2.7, 43.76], [-5.37, -4.44, 43.76], [-7.03, -2.54, 42.28], [-4.55, 4.61, 42.28], [-1.25, 0.8, 39.96], [-4.55, -2.06, 39.96], [-5.37, -4.43, 37.7], [-2.09, -1.58, 37.7], [-4.54, 4.61, 36.13], [-7.05, -2.54, 36.16], [-1.21, 0.8, 34.67], [-5.38, 2.21, 34.71], [-5.25, -4.46, 32.58]], "relaxed_positions_A": [[-3.29, -1.91, 6.51], [-4.95, -0.96, 8.17], [-3.3, -1.91, 9.83], [-4.95, -0.95, 13.15], [-3.3, -1.9, 14.82], [-4.95, -0.95, 16.48], [-3.3, -1.9, 19.69], [-4.95, -0.95, 21.36], [-3.3, -1.9, 23.02], [-4.96, -0.94, 26.26], [-3.31, -1.9, 27.93], [-4.96, -0.95, 29.59], [-4.94, 0.95, 6.51], [-6.59, 1.9, 8.17], [-4.95, 0.95, 9.83], [-6.6, 1.9, 13.15], [-4.95, 0.95, 14.82], [-6.6, 1.9, 16.48], [-4.95, 0.95, 19.69], [-6.6, 1.9, 21.36], [-4.95, 0.95, 23.02], [-6.62, 1.92, 26.27], [-4.96, 0.97, 27.94], [-6.62, 1.92, 29.6], [-1.64, 0.95, 6.51], [-3.3, 1.9, 8.17], [-1.65, 0.95, 9.83], [-3.3, 1.9, 13.15], [-1.65, 0.95, 14.82], [-3.3, 1.9, 16.48], [-1.65, 0.95, 19.69], [-3.3, 1.9, 21.36], [-1.65, 0.95, 23.02], [-3.32, 1.92, 26.26], [-1.68, 0.96, 27.93], [-3.32, 1.92, 29.61], [-3.29, 3.8, 6.51], [-4.95, 4.76, 8.17], [-3.3, 3.8, 9.83], [-4.95, 4.76, 13.15], [-3.3, 3.81, 14.82], [-4.95, 4.76, 16.48], [-3.3, 3.81, 19.69], [-4.95, 4.76, 21.36], [-3.3, 3.81, 23.02], [-4.97, 4.77, 26.27], [-3.32, 3.82, 27.94], [-4.96, 4.78, 29.6], [-6.59, 3.8, 6.51], [-6.59, -3.82, 8.17], [-6.59, 3.8, 9.83], [-6.6, -3.81, 13.15], [-6.6, 3.81, 14.82], [-6.6, -3.81, 16.48], [-6.6, 3.81, 19.69], [-6.6, -3.81, 21.36], [-6.6, 3.81, 23.02], [-6.62, -3.8, 26.27], [-6.62, 3.83, 27.93], [-6.63, -3.79, 29.58], [-6.59, -1.91, 6.51], [-1.65, 4.76, 8.17], [-6.59, -1.91, 9.83], [-1.65, 4.76, 13.15], [-6.6, -1.9, 14.82], [-1.65, 4.76, 16.48], [-6.6, -1.9, 19.69], [-1.65, 4.76, 21.36], [-6.6, -1.9, 23.02], [-1.67, 4.78, 26.26], [-6.62, -1.89, 27.93], [-1.67, 4.78, 29.6], [-1.64, 6.66, 6.51], [-1.65, -0.96, 8.17], [-1.65, 6.66, 9.83], [-1.65, -0.95, 13.15], [-1.65, 6.67, 14.82], [-1.65, -0.95, 16.48], [-1.65, 6.67, 19.69], [-1.65, -0.95, 21.36], [-1.65, 6.67, 23.02], [-1.67, -0.94, 26.26], [-1.67, 6.68, 27.93], [-1.67, -0.94, 29.61], [-6.18, -0.16, 55.0], [-3.72, 0.31, 52.94], [-7.84, 1.74, 52.96], [-2.1, 5.07, 51.48], [-5.34, 2.23, 51.44], [-6.19, -0.16, 49.95], [-2.07, -1.59, 49.95], [-7.84, 1.75, 47.63], [-3.72, 0.32, 47.63], [-5.37, 2.22, 45.31], [-2.07, 5.08, 45.31], [-2.07, -1.59, 43.83], [-6.19, -0.16, 43.83], [-7.84, 1.75, 42.36], [-3.72, 0.32, 42.36], [-2.07, 5.08, 40.04], [-5.37, 2.22, 40.04], [-6.18, -0.16, 37.69], [-2.9, 2.7, 37.7], [-3.68, 0.32, 36.19], [-7.87, 1.74, 36.24], [-2.08, 5.09, 34.79], [-4.54, -2.05, 34.75], [-6.25, -0.14, 32.71], [-5.35, -4.45, 55.0], [-4.54, 4.6, 52.94], [-7.01, -2.54, 52.96], [-1.27, 0.78, 51.48], [-4.51, -2.06, 51.44], [-5.37, -4.45, 49.95], [-2.89, 2.7, 49.95], [-7.02, -2.54, 47.63], [-4.54, 4.6, 47.63], [-4.54, -2.07, 45.31], [-1.24, 0.79, 45.31], [-2.89, 2.7, 43.83], [-5.37, -4.44, 43.83], [-7.02, -2.54, 42.36], [-4.54, 4.6, 42.36], [-1.24, 0.79, 40.04], [-4.54, -2.06, 40.04], [-5.36, -4.44, 37.7], [-2.08, -1.59, 37.71], [-4.51, 4.61, 36.2], [-7.04, -2.54, 36.23], [-1.23, 0.8, 34.77], [-5.36, 2.22, 34.78], [-5.31, -4.47, 32.71]], "largest_force_eV_per_A": 0.044}, "notes_on_the_results": {"warnings": ["In the slab of RbHoSe₂, the elements' potentials have shifted from the bulk's by amounts that differ by 0.61 eV, and their mean places its edges.", "RbHoSe₂'s bare levels, and so the dipole, are those of its partly filled plane, and may be far from a real surface's. So may the line-up, where the crystals hardly bond.", "In r²SCAN's narrower gaps the two crystals' bands overlap, so charge that passes between them may make the offsets too small."]}, "run_times": ["structure search with the learned potential PET-MAD and D3 (132 atoms): 151 s on 16 vCPUs (AMD EPYC).", "r²SCAN+rVV10 potentials and edges of a bulk crystal in our DFT code, 2 runs (4 to 6 atoms): 6 s each on 16 vCPUs (AMD EPYC).", "HSE06 band edges of a bulk crystal in our DFT code (6 atoms): 15 s on 16 vCPUs (AMD EPYC).", "HSE06 band edges of a bulk crystal in our DFT code (4 atoms): 20 s on 16 vCPUs (AMD EPYC).", "r²SCAN+rVV10 relaxation of a slab in our DFT code, 3 runs (48 to 132 atoms): 70 to 616 s each on 16 vCPUs (AMD EPYC, Intel Xeon).", "r²SCAN+rVV10 single point of a slab in our DFT code, 3 runs (48 to 132 atoms): 47 to 570 s each on 16 vCPUs (AMD EPYC)."]}